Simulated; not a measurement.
{"material": "P-3m1 BaMg₂P₂(0001) on P-3m1 GeSb₄Te₇(0001)", "family": "junctions of semiconductors and insulators", "design": {"substrate": "GeSb4Te7", "film": "BaMg2P2", "fit": 1}, "method": "Our DFT code. r²SCAN+rVV10 with PAW at 480 eV and a dipole correction, on two stoichiometric slabs that meet at one interface, in vacuum. A metal's slab is about 12 Å thick, and another's about 18 to 22 Å, or less in the densest crystals. The learned potential PET-MAD, with D3, thins the strained film, relaxes each slab's far face, and searches the placings of a few stored endings. It moves a magnetic metal, and some other magnets, only as a whole, and those thin as a usual metal does. For up to three pairs of endings, DFT then relaxes up to 6 Å on each side of the interface, with the rest of the film rigid, and the same atoms of each slab alone. The values are those of the pair with the highest work of separation less the cost of its two cuts, which is the potential's less what the bare slabs gain in DFT. Band edges are the unstrained bulk crystals' in HSE06, plus spin–orbit shifts from r²SCAN in VASP where an element is as heavy as Cu (in a magnet, only with Se, Br, Te or I). They are lined up by the atoms' potentials in each slab's middle, and followed to the interface along any field there. Where a metal's carriers enter r²SCAN's own bands, they are read just behind the relaxed atoms. The crystals were relaxed once beforehand in VASP's r²SCAN+rVV10, and PET-MAD ranked their faces.", "check_against_measurements": {"summary": "The valence offsets were compared with published measurements on 103 pairs, whatever face was measured, and the conduction offsets on 40, many of them derived from measured gaps. They were 0.91 and 0.93 eV off (root mean square). Half of the valence offsets were within 0.38 eV, but 19 missed by over 1 eV, and the worst by 3.9 eV. Sorted afterwards, those with a face that is said to be made neutral by a partly filled plane, or with a warning of a field, did no better than predicting no change, and those with a gap of over 6 eV were about 1.2 eV off. The work and the dipole are unchecked. About a fifth of the library was added after this comparison: most of its magnets, ordered alloys and semimetals, every crystal of over 24 atoms, and those with Pr, Nd or a noble gas.", "properties": {"valence offset": {"bar": "missed, with a mean error in a change of 0.92 eV, against a bar of 0.35 and 1.76 for predicting no change", "least_change_taken_as_resolved": "0.95 eV"}, "conduction offset": {"bar": "missed, with a mean error in a change of 0.70 eV, against a bar of 0.35 and 1.42 for predicting no change", "least_change_taken_as_resolved": "0.95 eV"}}}, "no_result": "The band edges of bulk GeSb₄Te₇ couldn't be calculated, so no DFT was run on the interface. The electrons did not reach self-consistency.", "run_times": ["structure search with the learned potential PET-MAD and D3 (27 atoms): 95 s on 16 vCPUs (AMD EPYC).", "r²SCAN+rVV10 potentials and edges of a bulk crystal in our DFT code, 2 runs (5 to 12 atoms): 4 to 17 s each on 16 vCPUs (AMD EPYC).", "HSE06 band edges of a bulk crystal in our DFT code, 2 runs (5 to 12 atoms): 8 to 36 s each on 16 vCPUs (AMD EPYC)."]}